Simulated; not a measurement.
{"material": "Pnma Ir₃Si₄(100) on Cmcm CaSO₄(001)", "family": "metals on semiconductors and insulators", "design": {"substrate": "CaSO4", "film": "Ir3Si4", "fit": 1}, "method": "One abrupt interface between two stoichiometric slabs in vacuum, at 0 K, with the film strained to the substrate. Indices are on the axes of each space group's standard setting. Each crystal was relaxed beforehand in r²SCAN+rVV10 in VASP. The learned potential PET-MAD ranked its faces and endings, and with D3 chose the arrangement, and but for magnetic metals and some other magnets set the film's thinning and inner displacements and each slab's far face, which DFT holds as they are. r²SCAN+rVV10 in our DFT code (PAW, 480 eV, dipole correction) relaxed up to 6 Å on each side of the interface, and the same atoms of each slab alone, for up to three pairs of endings. The values are those of the pair with the highest work of separation less the cost of its two cuts, which is the potential's less what the bare slabs gain in DFT. Band edges are those of the unstrained bulk crystals in HSE06, plus any spin–orbit shift from r²SCAN in VASP, lined up by the atoms' potentials in each slab's middle, and followed to the interface along any field there.", "check_against_measurements": {"summary": "The barriers were compared with published measurements on 249 pairs, whatever face was measured and with a pair's two barriers related by its measured gap, and were 0.45 eV off for electrons and 0.53 for holes (root mean square), with the largest misses on wide gaps. Their differences between two substrates under one metal beat predicting none, though for electrons only narrowly without the gaps of over 5 eV, but those between two metals on one substrate didn't: they were 0.44 eV off against 0.38, though 70% of those measured at 0.2 eV or more had the right sign. The works were compared with those of 62 pairs, mostly from liquid drops on ceramics or glass and then raised by 28% (the median by which the solid metals' calculated surface energies exceed their liquids' measured surface tensions), and were 0.76 J/m² too high on average, most of all on nitrides, SiC and diamond, and their differences were worse than predicting none (1.04 against 0.54 J/m²). The dipole is unchecked. Where two metals' barriers were calculated to differ by 0.65 eV or more, the measured difference was typically a third of that, so a ranking of metals is the calculation's, and may not hold in real contacts. The 25 electron barriers that were calculated at 0.6 eV or less, with 1.5 eV or more for holes, were 0.5 eV too low on average. About a fifth of the library was added after this comparison: most of its magnets, ordered alloys and semimetals, every crystal of over 24 atoms, and those with Pr, Nd or a noble gas. Eleven electron barriers with those metals, seven of them Cr's, were then 0.77 eV off, or 0.43 without Cr on BN, which was 2.2 eV too low. Three more were stopped unfinished.", "properties": {"electron barrier": {"bar": "missed, with an error in a change of substrate of 0.63 eV, against a bar of 0.40 and 1.31 for predicting no change", "least_change_taken_as_resolved": "0.65 eV"}, "hole barrier": {"bar": "missed, with an error in a change of substrate of 0.80 eV, against a bar of 0.40 and 1.71 for predicting no change", "least_change_taken_as_resolved": "0.8 eV"}}, "failed": {"a barrier's change between two metals on one substrate": "an error of 0.44 eV, against a bar of 0.40 and 0.38 for predicting no change", "work of separation": "an error in a change of 1.04 J/m², against a bar of 0.45 and 0.54 for predicting no change"}}, "known_limit": "Against measurements of liquid metals on crystals with a gap, this method's works of separation did worse than predicting no change. They are those of ideal, clean faces, and can be many times the measured ones, above all on diamond, SiC and nitrides.", "warnings": ["Only those faces of Ir₃Si₄ that have small cells were tried, so it may have one of lower energy.", "Nothing tests how far the two crystals would react in time, or whether this interface could be grown. Other faces, endings or oxygen contents can give very different values."], "substrate": {"formula": "CaSO4", "space_group": "Cmcm", "lattice_lengths_A": [6.945, 6.18, 6.971], "face": "(001)", "cells_in_the_ending": 1, "outer_planes_before_relaxing": "O, CaSO₂ at 1.2 Å, O at 2.4 Å", "on_the_relaxed_bare_face": "each element's outermost atom lies at a depth of 0.0 Å for O, 1.1 Å for S and 1.2 Å for Ca", "hse06_gap_eV": 8.22, "r2scan_rvv10_gap_without_spin_orbit_coupling_eV": 6.95, "spin_orbit_coupling_included": false, "bare_ionisation_energy_eV": 8.57, "bare_electron_affinity_eV": 0.35}, "film": {"formula": "Ir3Si4", "space_group": "Pnma", "lattice_lengths_A": [18.859, 3.691, 5.79], "face": "(100)", "cells_in_the_ending": 1, "outer_planes_before_relaxing": "Si, Si at 1.0 Å, Ir₂ at 1.6 Å, Si at 2.6 Å", "on_the_relaxed_bare_face": "each element's outermost atom lies at a depth of 0.0 Å for Si and 1.7 Å for Ir", "note": "The lattice lengths are the unstrained crystal's, and the bare levels the strained film's.", "bare_work_function_eV": 4.78}, "fit": "4 cells of Ir₃Si₄(100) on 4 of CaSO₄(001), with [011] along [100], in 85.8 Å² and 256 atoms; the film is strained by +4.8% and −4.1% in the plane and +0.3% along its normal", "values": {"electron_barrier_eV": 2.94, "hole_barrier_eV": 5.27, "work_of_separation_J_per_m2": 0.67, "shortest_distance_across_A": 1.83, "interface_dipole_eV": 1.49}, "standard_errors": {}, "definitions": {"electron_barrier_eV": "The substrate's conduction edge less the Fermi level.", "hole_barrier_eV": "The Fermi level less the substrate's valence edge.", "work_of_separation_J_per_m2": "The energy to part the interface into two relaxed slabs, with the film still strained.", "shortest_distance_across_A": "The shortest distance between an atom of the substrate and one of the film.", "interface_dipole_eV": "How far joining raises the film's levels against the substrate's, from where a common vacuum level puts them."}, "search": ["the learned potential PET-MAD, with D3's dispersion, relaxed 48 placings of 3 pairs of endings, and has a work of separation of 0.83 J/m² for this one", "CaSO₄ ends, before relaxing and in one cell of its face, in O, CaSO₂ at 1.2 Å, O at 2.4 Å", "Ir₃Si₄ ends, before relaxing and in one cell of its face, in Si, Si at 1.0 Å, Ir₂ at 1.6 Å, Si at 2.6 Å"], "other_endings": ["in the same DFT with Ir₃Si₄ ending in Si, Ir at 0.3 Å, Ir at 1.5 Å, Si at 1.9 Å, which ranks 0.24 J/m² behind: electron barrier 3.38 eV, hole barrier 4.83 eV, dipole +1.08 eV and work of separation 0.47 J/m², with a bare work function of 4.81 eV for Ir₃Si₄ and Si–O nearest across (its joined cell's furthest atom, of Si, moved 0.54 Å)", "in the same DFT with Ir₃Si₄ ending in Si, Ir₂ at 1.0 Å, Si at 1.6 Å, Si at 2.6 Å, which ranks 0.49 J/m² behind: electron barrier 3.24 eV, hole barrier 4.98 eV, dipole +1.16 eV and work of separation 0.37 J/m², with a bare work function of 4.75 eV for Ir₃Si₄ and Si–O nearest across (its joined cell's furthest atom, of Si, moved 1.67 Å; less sure, for a rearranged joined cell and a rearranged bare slab)"], "bonding": "shortest distance across 1.83 Å (Si–O, the film's atom first); contacts within 1.17 times their covalent radii and 0.7 Å of both atoms' shortest: Si–O 2.3 per nm² at 1.83–1.86 Å, Si–Ca 2.3 per nm² at 2.91–2.98 Å", "structure": {"cell_A": [[5.188, 4.617, 0.0], [-8.217, 9.234, 0.0], [0.0, 0.0, 53.76]], "symbols": "O Ca S O O O O Ca S O O O O Ca S O O O O Ca S O O O O Ca S O O O O Ca S O O O O Ca S O O O O Ca S O O O O Ca S O O O O Ca S O O O O Ca S O O O O Ca S O O O O Ca S O O O O Ca S O O O O Ca S O O O O Ca S O O O O Ca S O O O O Ca S O O O O Ca S O O O O Ca S O O O O Ca S O O O O Ca S O O O O Ca S O O O O Ca S O O O Si Ir Ir Si Si Si Ir Ir Si Si Ir Ir Si Si Si Ir Ir Si Si Si Ir Ir Si Si Ir Ir Si Si Si Ir Ir Si Si Si Ir Ir Si Si Ir Ir Si Si Si Ir Ir Si Si Si Ir Ir Si Si Ir Ir Si Si Si Ir Ir Si Si Si Ir Ir Si Si Ir Ir Si Si Si Ir Ir Si Si Si Ir Ir Si Si Ir Ir Si Si Si Ir Ir Si Si Si Ir Ir Si Si Ir Ir Si Si Si Ir Ir Si Si Si Ir Ir Si Si Ir Ir Si Si", "substrate_atoms": 144, "positions_from_the_learned_potential_A": [[-0.25, 5.49, 7.25], [-2.97, 8.55, 8.47], [-0.86, 6.18, 8.38], [-2.35, 6.07, 8.37], [-0.58, 7.65, 8.36], [-0.32, 5.58, 9.62], [-2.72, 8.28, 10.74], [-0.07, 5.3, 11.91], [-2.13, 7.62, 11.92], [-0.66, 7.76, 11.93], [-2.44, 6.17, 11.93], [-2.73, 8.29, 13.1], [-0.3, 5.56, 14.23], [-2.95, 8.54, 15.41], [-0.89, 6.22, 15.41], [-2.36, 6.09, 15.41], [-0.58, 7.67, 15.41], [-0.3, 5.56, 16.59], [-2.73, 8.29, 17.71], [-0.07, 5.31, 18.89], [-2.14, 7.63, 18.89], [-0.67, 7.77, 18.89], [-2.45, 6.19, 18.89], [-2.73, 8.29, 20.07], [-0.3, 5.56, 21.2], [-2.96, 8.54, 22.31], [-0.88, 6.22, 22.38], [-2.36, 6.08, 22.42], [-0.58, 7.67, 22.4], [-0.28, 5.57, 23.57], [-2.77, 8.28, 24.74], [0.01, 5.14, 25.76], [-2.14, 7.58, 25.85], [-0.72, 7.89, 25.95], [-2.36, 6.14, 25.83], [-2.91, 8.15, 27.09], [0.29, 10.11, 7.25], [-2.43, 13.17, 8.47], [-0.32, 10.8, 8.38], [-1.81, 10.69, 8.37], [-5.23, 7.65, 8.36], [0.22, 10.19, 9.62], [-2.18, 12.89, 10.74], [-4.72, 5.3, 11.91], [-1.59, 12.24, 11.92], [-5.31, 7.76, 11.93], [-1.9, 10.79, 11.93], [-2.19, 12.9, 13.1], [0.24, 10.18, 14.23], [-2.41, 13.16, 15.41], [-0.35, 10.84, 15.41], [-1.82, 10.7, 15.41], [-5.23, 7.67, 15.41], [0.24, 10.18, 16.59], [-2.19, 12.9, 17.71], [0.47, 9.92, 18.89], [-1.6, 12.24, 18.89], [-5.32, 7.77, 18.89], [-1.91, 10.8, 18.89], [-2.19, 12.9, 20.07], [0.24, 10.18, 21.2], [-2.42, 13.16, 22.29], [-0.34, 10.82, 22.4], [-1.81, 10.68, 22.42], [-5.22, 7.65, 22.43], [0.25, 10.15, 23.6], [-2.21, 12.75, 24.64], [-4.64, 5.27, 25.94], [-1.54, 12.13, 25.77], [-5.27, 7.67, 25.78], [-1.87, 10.72, 25.97], [-7.27, 8.34, 26.97], [-4.36, 10.11, 7.25], [1.14, 3.93, 8.47], [-4.97, 10.8, 8.38], [-6.46, 10.69, 8.37], [-4.69, 12.26, 8.36], [-4.43, 10.19, 9.62], [1.39, 3.66, 10.74], [-4.18, 9.92, 11.91], [1.98, 3.0, 11.92], [3.45, 3.14, 11.93], [1.67, 1.56, 11.93], [1.38, 3.67, 13.1], [-4.41, 10.18, 14.23], [1.15, 3.93, 15.41], [-5.0, 10.84, 15.41], [-6.47, 10.7, 15.41], [-4.69, 12.28, 15.41], [-4.41, 10.18, 16.59], [1.38, 3.67, 17.71], [-4.18, 9.92, 18.89], [1.97, 3.01, 18.89], [3.44, 3.15, 18.89], [1.66, 1.57, 18.89], [1.38, 3.67, 20.07], [-4.41, 10.18, 21.2], [1.16, 3.92, 22.32], [-5.0, 10.83, 22.38], [-6.46, 10.68, 22.41], [-4.68, 12.28, 22.4], [-4.39, 10.17, 23.57], [1.47, 3.57, 24.63], [-4.21, 9.92, 25.83], [1.98, 2.89, 25.84], [-4.76, 12.27, 25.91], [-6.52, 10.66, 25.8], [1.31, 3.51, 26.99], [4.4, 5.49, 7.25], [1.68, 8.55, 8.47], [3.78, 6.18, 8.38], [2.3, 6.07, 8.37], [-1.12, 3.03, 8.36], [4.33, 5.58, 9.62], [1.93, 8.28, 10.74], [-0.61, 0.69, 11.91], [2.52, 7.62, 11.92], [-1.2, 3.14, 11.93], [2.21, 6.17, 11.93], [1.92, 8.29, 13.1], [4.35, 5.56, 14.23], [1.69, 8.54, 15.41], [3.76, 6.22, 15.41], [2.29, 6.09, 15.41], [-1.12, 3.05, 15.41], [4.35, 5.56, 16.59], [1.92, 8.29, 17.71], [4.57, 5.31, 18.89], [2.51, 7.63, 18.89], [-1.21, 3.15, 18.89], [2.2, 6.19, 18.89], [1.92, 8.29, 20.07], [4.35, 5.56, 21.2], [1.7, 8.54, 22.33], [3.76, 6.21, 22.39], [2.29, 6.08, 22.42], [-1.11, 3.04, 22.43], [4.36, 5.53, 23.57], [-3.26, 3.71, 24.82], [4.54, 5.24, 25.81], [-2.63, 2.96, 25.92], [-1.16, 3.04, 25.86], [2.17, 6.17, 25.86], [-3.1, 3.66, 27.19], [-4.11, 4.77, 46.51], [-1.08, 8.58, 46.11], [-3.48, 6.62, 45.06], [-0.48, 10.34, 44.71], [-1.3, 7.72, 43.97], [-3.81, 5.67, 42.96], [-0.74, 9.55, 42.37], [-3.14, 7.84, 42.31], [-5.23, 7.14, 41.27], [0.72, 8.3, 40.6], [-0.56, 10.15, 39.54], [-3.32, 7.25, 39.48], [-1.21, 7.98, 38.92], [-3.88, 5.46, 37.92], [0.26, 6.87, 37.15], [-0.89, 9.03, 36.8], [-3.7, 6.16, 35.61], [-4.84, 8.33, 35.27], [-0.69, 9.73, 34.49], [-3.34, 7.23, 33.47], [-1.22, 7.93, 32.95], [-4.03, 5.07, 32.88], [-5.28, 6.89, 31.76], [0.75, 8.17, 31.12], [-1.28, 7.41, 30.13], [-3.67, 5.65, 30.02], [-0.65, 9.62, 29.44], [-3.15, 7.58, 28.77], [-0.76, 3.62, 46.51], [2.27, 7.43, 46.11], [-0.13, 5.47, 45.06], [-2.32, 4.57, 44.71], [2.06, 6.57, 43.97], [-0.46, 4.52, 42.96], [-2.58, 3.78, 42.37], [0.21, 6.69, 42.31], [-1.88, 5.99, 41.27], [-1.12, 2.53, 40.6], [-2.4, 4.38, 39.54], [0.04, 6.1, 39.48], [2.14, 6.82, 38.92], [-0.53, 4.31, 37.92], [3.61, 5.71, 37.15], [-2.72, 3.26, 36.8], [-0.35, 5.01, 35.61], [-1.49, 7.17, 35.27], [-2.53, 3.96, 34.49], [0.0, 6.04, 33.48], [2.1, 6.79, 32.94], [-0.69, 3.85, 32.9], [-1.92, 5.74, 31.83], [-1.26, 2.28, 31.07], [1.75, 6.24, 30.09], [-0.68, 4.45, 30.07], [-2.68, 3.69, 29.12], [-0.06, 6.09, 28.49], [2.59, 2.46, 46.51], [0.44, 1.66, 46.11], [3.22, 4.32, 45.06], [1.04, 3.41, 44.71], [0.22, 0.8, 43.97], [2.89, 3.36, 42.96], [0.78, 2.63, 42.37], [3.56, 5.53, 42.31], [1.47, 4.83, 41.27], [-5.99, 10.61, 40.6], [0.95, 3.23, 39.54], [3.39, 4.94, 39.48], [0.3, 1.05, 38.92], [2.82, 3.15, 37.92], [-6.44, 9.17, 37.15], [0.63, 2.11, 36.8], [3.01, 3.86, 35.61], [1.86, 6.02, 35.27], [0.82, 2.8, 34.49], [3.35, 4.92, 33.48], [0.28, 1.0, 32.95], [2.68, 2.73, 32.95], [1.36, 4.56, 31.79], [-5.98, 10.48, 31.15], [0.2, 0.51, 30.14], [2.94, 3.41, 30.17], [0.8, 2.75, 29.49], [3.42, 5.19, 28.69], [-2.28, 10.54, 46.51], [-4.43, 9.74, 46.11], [-6.83, 7.78, 45.06], [-3.83, 11.49, 44.71], [-4.65, 8.88, 43.97], [-1.98, 11.44, 42.96], [-4.09, 10.71, 42.37], [-6.49, 9.0, 42.31], [-3.4, 12.91, 41.27], [-2.63, 9.45, 40.6], [-3.91, 11.31, 39.54], [-6.67, 8.4, 39.48], [-4.56, 9.13, 38.92], [-2.04, 11.23, 37.92], [-3.09, 8.02, 37.15], [-4.24, 10.19, 36.8], [-1.86, 11.93, 35.61], [0.02, 0.25, 35.27], [-4.05, 10.88, 34.49], [-6.68, 8.36, 33.47], [-4.58, 9.09, 32.9], [-2.18, 10.79, 32.91], [-3.43, 12.67, 31.85], [-2.7, 9.22, 31.07], [-4.87, 8.58, 30.0], [-2.04, 11.39, 30.14], [-4.14, 10.76, 29.3], [-6.8, 8.44, 28.64]], "relaxed_positions_A": [[-0.25, 5.49, 7.25], [-2.97, 8.55, 8.47], [-0.86, 6.18, 8.38], [-2.35, 6.07, 8.37], [-0.58, 7.65, 8.36], [-0.32, 5.58, 9.62], [-2.72, 8.28, 10.74], [-0.07, 5.3, 11.91], [-2.13, 7.62, 11.92], [-0.66, 7.76, 11.93], [-2.44, 6.17, 11.93], [-2.73, 8.29, 13.1], [-0.3, 5.56, 14.23], [-2.95, 8.54, 15.41], [-0.89, 6.22, 15.41], [-2.36, 6.09, 15.41], [-0.58, 7.67, 15.41], [-0.3, 5.56, 16.59], [-2.73, 8.29, 17.71], [-0.07, 5.31, 18.89], [-2.14, 7.63, 18.89], [-0.67, 7.77, 18.89], [-2.45, 6.19, 18.89], [-2.73, 8.29, 20.07], [-0.3, 5.56, 21.2], [-2.97, 8.54, 22.37], [-0.9, 6.22, 22.38], [-2.38, 6.09, 22.38], [-0.61, 7.68, 22.38], [-0.31, 5.57, 23.56], [-2.85, 8.3, 24.75], [-0.05, 5.15, 25.84], [-2.18, 7.6, 25.86], [-0.75, 7.9, 25.89], [-2.4, 6.15, 25.8], [-2.9, 8.15, 27.11], [0.29, 10.11, 7.25], [-2.43, 13.17, 8.47], [-0.32, 10.8, 8.38], [-1.81, 10.69, 8.37], [-5.23, 7.65, 8.36], [0.22, 10.19, 9.62], [-2.18, 12.89, 10.74], [-4.72, 5.3, 11.91], [-1.59, 12.24, 11.92], [-5.31, 7.76, 11.93], [-1.9, 10.79, 11.93], [-2.19, 12.9, 13.1], [0.24, 10.18, 14.23], [-2.41, 13.16, 15.41], [-0.35, 10.84, 15.41], [-1.82, 10.7, 15.41], [-5.23, 7.67, 15.41], [0.24, 10.18, 16.59], [-2.19, 12.9, 17.71], [0.47, 9.92, 18.89], [-1.6, 12.24, 18.89], [-5.32, 7.77, 18.89], [-1.91, 10.8, 18.89], [-2.19, 12.9, 20.07], [0.24, 10.18, 21.2], [-2.43, 13.16, 22.38], [-0.37, 10.83, 22.38], [-1.84, 10.7, 22.36], [-5.25, 7.67, 22.38], [0.21, 10.18, 23.58], [-2.25, 12.76, 24.74], [-4.65, 5.24, 25.94], [-1.61, 12.17, 25.91], [-5.33, 7.66, 25.88], [-1.97, 10.75, 26.09], [-7.31, 8.38, 27.08], [-4.36, 10.11, 7.25], [1.14, 3.93, 8.47], [-4.97, 10.8, 8.38], [-6.46, 10.69, 8.37], [-4.69, 12.26, 8.36], [-4.43, 10.19, 9.62], [1.39, 3.66, 10.74], [-4.18, 9.92, 11.91], [1.98, 3.0, 11.92], [3.45, 3.14, 11.93], [1.67, 1.56, 11.93], [1.38, 3.67, 13.1], [-4.41, 10.18, 14.23], [1.15, 3.93, 15.41], [-5.0, 10.84, 15.41], [-6.47, 10.7, 15.41], [-4.69, 12.28, 15.41], [-4.41, 10.18, 16.59], [1.38, 3.67, 17.71], [-4.18, 9.92, 18.89], [1.97, 3.01, 18.89], [3.44, 3.15, 18.89], [1.66, 1.57, 18.89], [1.38, 3.67, 20.07], [-4.41, 10.18, 21.2], [1.14, 3.93, 22.37], [-5.0, 10.83, 22.39], [-6.47, 10.68, 22.38], [-4.7, 12.28, 22.39], [-4.41, 10.16, 23.57], [1.44, 3.55, 24.6], [-4.27, 9.9, 25.9], [1.93, 2.88, 25.82], [-4.81, 12.24, 25.9], [-6.56, 10.65, 25.77], [1.24, 3.49, 26.95], [4.4, 5.49, 7.25], [1.68, 8.55, 8.47], [3.78, 6.18, 8.38], [2.3, 6.07, 8.37], [-1.12, 3.03, 8.36], [4.33, 5.58, 9.62], [1.93, 8.28, 10.74], [-0.61, 0.69, 11.91], [2.52, 7.62, 11.92], [-1.2, 3.14, 11.93], [2.21, 6.17, 11.93], [1.92, 8.29, 13.1], [4.35, 5.56, 14.23], [1.69, 8.54, 15.41], [3.76, 6.22, 15.41], [2.29, 6.09, 15.41], [-1.12, 3.05, 15.41], [4.35, 5.56, 16.59], [1.92, 8.29, 17.71], [4.57, 5.31, 18.89], [2.51, 7.63, 18.89], [-1.21, 3.15, 18.89], [2.2, 6.19, 18.89], [1.92, 8.29, 20.07], [4.35, 5.56, 21.2], [1.68, 8.54, 22.36], [3.76, 6.21, 22.39], [2.28, 6.08, 22.38], [-1.12, 3.04, 22.4], [4.34, 5.52, 23.56], [-3.32, 3.72, 24.6], [4.44, 5.27, 25.9], [-2.72, 2.97, 25.75], [-1.25, 3.05, 25.71], [2.11, 6.17, 25.64], [-3.25, 3.64, 26.95], [-4.07, 4.88, 46.65], [-1.04, 8.69, 46.25], [-3.44, 6.73, 45.2], [-0.44, 10.45, 44.85], [-1.25, 7.84, 44.12], [-3.77, 5.78, 43.1], [-0.7, 9.66, 42.51], [-3.1, 7.95, 42.45], [-5.19, 7.25, 41.41], [0.76, 8.41, 40.74], [-0.52, 10.26, 39.69], [-3.27, 7.36, 39.62], [-1.17, 8.09, 39.06], [-3.84, 5.57, 38.06], [0.3, 6.98, 37.29], [-0.85, 9.14, 36.94], [-3.66, 6.27, 35.76], [-4.8, 8.44, 35.41], [-0.65, 9.84, 34.63], [-3.3, 7.34, 33.62], [-1.19, 8.05, 33.08], [-3.97, 5.18, 33.0], [-5.22, 7.01, 31.88], [0.77, 8.22, 31.3], [-1.21, 7.45, 30.22], [-3.74, 5.74, 30.14], [-0.66, 9.66, 29.55], [-3.08, 7.6, 28.88], [-0.72, 3.73, 46.65], [2.32, 7.54, 46.25], [-0.09, 5.58, 45.2], [-2.27, 4.68, 44.85], [2.1, 6.68, 44.12], [-0.42, 4.63, 43.1], [-2.53, 3.89, 42.51], [0.25, 6.8, 42.45], [-1.84, 6.1, 41.41], [-1.08, 2.64, 40.74], [-2.36, 4.49, 39.69], [0.08, 6.21, 39.62], [2.18, 6.93, 39.06], [-0.49, 4.42, 38.06], [3.65, 5.82, 37.29], [-2.68, 3.37, 36.94], [-0.3, 5.12, 35.76], [-1.45, 7.28, 35.41], [-2.49, 4.07, 34.63], [0.04, 6.16, 33.63], [2.15, 6.9, 33.1], [-0.63, 3.98, 33.05], [-1.88, 5.83, 31.94], [-1.21, 2.38, 31.26], [1.85, 6.35, 30.25], [-0.49, 4.53, 30.27], [-2.55, 3.83, 29.49], [0.07, 6.12, 28.58], [2.63, 2.57, 46.65], [0.48, 1.77, 46.25], [3.26, 4.43, 45.2], [1.08, 3.52, 44.85], [0.26, 0.91, 44.12], [2.93, 3.48, 43.1], [0.82, 2.74, 42.51], [3.6, 5.64, 42.45], [1.51, 4.95, 41.41], [-5.94, 10.72, 40.74], [1.0, 3.34, 39.69], [3.43, 5.05, 39.62], [0.35, 1.16, 39.06], [2.86, 3.26, 38.06], [-6.4, 9.28, 37.29], [0.67, 2.22, 36.94], [3.05, 3.97, 35.76], [1.9, 6.13, 35.41], [0.86, 2.91, 34.63], [3.38, 5.0, 33.63], [0.3, 1.11, 33.09], [2.71, 2.82, 33.05], [1.43, 4.66, 31.95], [-6.01, 10.51, 31.28], [0.12, 0.57, 30.26], [2.88, 3.47, 30.26], [0.79, 2.74, 29.59], [3.38, 5.23, 28.69], [-2.24, 10.65, 46.65], [-4.39, 9.85, 46.25], [-6.79, 7.89, 45.2], [-3.79, 11.6, 44.85], [-4.61, 8.99, 44.12], [-1.94, 11.56, 43.1], [-4.05, 10.82, 42.51], [-6.45, 9.11, 42.45], [-3.35, 13.02, 41.41], [-2.59, 9.56, 40.74], [-3.87, 11.42, 39.69], [-6.63, 8.51, 39.62], [-4.52, 9.24, 39.06], [-2.0, 11.34, 38.06], [-3.05, 8.13, 37.29], [-4.2, 10.3, 36.94], [-1.82, 12.05, 35.76], [0.06, 0.36, 35.41], [-4.0, 10.99, 34.63], [-6.65, 8.47, 33.61], [-4.54, 9.19, 33.03], [-2.13, 10.91, 33.03], [-3.44, 12.75, 31.96], [-2.62, 9.27, 31.25], [-4.75, 8.69, 30.08], [-1.96, 11.45, 30.26], [-4.08, 10.88, 29.58], [-6.76, 8.58, 28.81]], "largest_force_eV_per_A": 0.212}, "run_times": ["structure search with the learned potential PET-MAD and D3 (256 atoms): 860 s on 16 vCPUs (AMD EPYC).", "r²SCAN+rVV10 potentials and edges of a bulk crystal in our DFT code (12 atoms): 5 s on 16 vCPUs (AMD EPYC).", "HSE06 band edges of a bulk crystal in our DFT code (12 atoms): 8 s on 16 vCPUs (AMD EPYC).", "r²SCAN+rVV10 relaxation of a slab in our DFT code, 8 runs (112 to 256 atoms): 198 to 3,881 s each on 16 vCPUs (AMD EPYC, Intel Xeon).", "r²SCAN+rVV10 single point of a slab in our DFT code, 3 runs (256 atoms): 435 to 1,127 s each on 60 vCPUs (AMD EPYC, Intel Xeon).", "r²SCAN+rVV10 single point of a slab in our DFT code, 4 runs (112 to 144 atoms): 168 to 402 s each on 16 vCPUs (Intel Xeon)."]}